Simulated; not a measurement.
{"material": "P4₂/nmc HfO₂(100) on F-43m ScPtSb(110)", "family": "junctions of semiconductors and insulators", "design": {"substrate": "ScPtSb", "film": "HfO2 P4_2/nmc", "fit": 1}, "method": "One abrupt interface between two stoichiometric slabs in vacuum, at 0 K, with the film strained to the substrate. Each crystal was relaxed beforehand in r²SCAN+rVV10 in VASP. The learned potential PET-MAD ranked its faces and endings, and with D3 chose the arrangement, and but for a ferromagnet set the film's thinning and inner displacements and each slab's far face, which DFT holds as they are. r²SCAN+rVV10 in our DFT code (PAW, 480 eV, dipole correction) relaxed up to 6 Å on each side of the interface, and the same atoms of each slab alone, for up to three pairs of endings. The values are those of the pair with the highest work of separation less what its two cuts cost in the potential. Band edges are those of the unstrained bulk crystals in HSE06, plus any spin–orbit shift from r²SCAN in VASP, lined up by the atoms' potentials in each slab's middle, and followed to the interface along any field there.", "check_against_measurements": {"summary": "The valence offsets were compared with published measurements on 103 pairs, whatever face was measured, and the conduction offsets on 40, many of them derived from measured gaps. They were 0.91 and 0.93 eV off (root mean square). Half of the valence offsets were within 0.38 eV, but 19 missed by over 1 eV, and the worst by 3.9 eV. Sorted afterwards, those with a face that is said to be made neutral by a partly filled plane, or with a warning of a field, did no better than predicting no change, and those with a gap of over 6 eV were about 1.2 eV off. The work and the dipole are unchecked. About a fifth of the library was added after this comparison: most of its magnets, ordered alloys and semimetals, every crystal of over 24 atoms, and those with Pr, Nd or a noble gas.", "properties": {"valence offset": {"bar": "missed, with a mean error in a change of 0.92 eV, against a bar of 0.35 and 1.76 for predicting no change", "least_change_taken_as_resolved": "0.95 eV"}, "conduction offset": {"bar": "missed, with a mean error in a change of 0.70 eV, against a bar of 0.35 and 1.42 for predicting no change", "least_change_taken_as_resolved": "0.95 eV"}}}, "known_limit": "Our DFT code often warns that a k-mesh, which is shifted off Γ, lacks the crystal's symmetry. For 107 bulk crystals with that warning, the HSE06 gaps were within 0.1 eV of VASP's. Its effect on the slabs is untested.", "warnings": ["Nothing tests whether the two crystals would react, or whether this interface could be grown. Other faces, endings or oxygen contents can give very different values."], "caution": "Some of these results are doubtful; see the notes after them.", "substrate": {"formula": "ScPtSb", "space_group": "F-43m", "lattice_lengths_A": [6.338, 6.338, 6.338], "face": "(110)", "cells_in_the_ending": 1, "outer_planes_before_relaxing": "ScPtSb, ScPtSb at 2.2 Å", "hse06_gap_eV": 0.78, "spin_orbit_coupling_included": true, "bare_ionisation_energy_eV": 4.01, "bare_electron_affinity_eV": 3.24}, "film": {"formula": "HfO2", "space_group": "P4_2/nmc", "lattice_lengths_A": [3.564, 3.564, 5.152], "face": "(100)", "cells_in_the_ending": 1, "outer_planes_before_relaxing": "HfO₂, HfO₂ at 1.8 Å", "hse06_gap_eV": 6.3, "spin_orbit_coupling_included": true, "bare_ionisation_energy_eV": 7.01, "bare_electron_affinity_eV": 0.71}, "fit": "3 cells of HfO₂(100) on 2 of ScPtSb(110), with [011] along [001], in 56.8 Å² and 159 atoms; the film is strained by +2.7% and +0.4% in the plane and −1.5% along its normal", "values": {"valence_offset_eV": -4.96, "conduction_offset_eV": 0.57, "work_of_separation_J_per_m2": 1.72, "shortest_distance_across_A": 2.14, "interface_dipole_eV": -1.96, "alignment": "straddling (type I), with the lower conduction edge in ScPtSb and the higher valence edge in ScPtSb"}, "standard_errors": {}, "definitions": {"valence_offset_eV": "The film's valence edge less the substrate's.", "conduction_offset_eV": "The film's conduction edge less the substrate's.", "work_of_separation_J_per_m2": "The energy to part the interface into two relaxed slabs, with the film still strained.", "shortest_distance_across_A": "The shortest distance between an atom of the substrate and one of the film.", "interface_dipole_eV": "How far joining raises the film's levels against the substrate's, from where a common vacuum level puts them."}, "search": ["the learned potential PET-MAD, with D3's dispersion, relaxed 32 placings, and has a work of separation of 1.98 J/m² for this one", "ScPtSb ends, before relaxing and in one cell of its face, in ScPtSb, ScPtSb at 2.2 Å", "HfO₂ ends, before relaxing and in one cell of its face, in HfO₂, HfO₂ at 1.8 Å"], "other_endings": [], "bonding": "shortest distance across 2.14 Å (O–Sc, the film's atom first); contacts within 1.17 times their covalent radii and 0.7 Å of both atoms' shortest: O–Sc 8.8 per nm² at 2.14–2.31 Å, Hf–Pt 1.8 per nm² at 2.64 Å, Hf–Sb 3.5 per nm² at 2.94–3.30 Å", "structure": {"cell_A": [[0.0, 6.338, 0.0], [-8.964, 0.0, 0.0], [0.0, 0.0, 53.76]], "symbols": "Sc Pt Sb Sc Pt Sb Sc Pt Sb Sc Pt Sb Sc Pt Sb Sc Pt Sb Sc Pt Sb Sc Pt Sb Sc Pt Sb Sc Pt Sb Sc Pt Sb Sc Pt Sb Sc Pt Sb Sc Pt Sb Sc Pt Sb Sc Pt Sb Sc Pt Sb Sc Pt Sb Sc Pt Sb Sc Pt Sb Hf O O Hf O O Hf O O Hf O O Hf O O Hf O O Hf O O Hf O O Hf O O Hf O O Hf O O Hf O O Hf O O Hf O O Hf O O Hf O O Hf O O Hf O O Hf O O Hf O O Hf O O Hf O O Hf O O Hf O O Hf O O Hf O O Hf O O Hf O O Hf O O Hf O O Hf O O Hf O O Hf O O", "substrate_atoms": 60, "positions_from_the_learned_potential_A": [[-2.24, 3.08, 6.86], [-4.48, 1.5, 6.94], [-2.24, 6.24, 6.58], [-4.48, 6.32, 8.99], [-2.24, 4.74, 9.01], [-4.48, 3.18, 9.01], [-2.24, 3.17, 11.24], [-4.48, 1.58, 11.24], [-2.24, 0.0, 11.24], [-4.48, 0.0, 13.48], [-2.24, 4.75, 13.48], [-4.48, 3.17, 13.48], [-2.24, 3.17, 15.72], [-4.48, 1.58, 15.72], [-2.24, 0.0, 15.72], [-4.48, 0.0, 17.96], [-2.24, 4.75, 17.96], [-4.48, 3.17, 17.96], [-2.24, 3.17, 20.21], [-4.48, 1.58, 20.21], [-2.24, 0.0, 20.21], [-4.48, 0.01, 22.46], [-2.25, 4.76, 22.46], [-4.47, 3.16, 22.44], [-2.22, 3.16, 24.67], [-4.51, 1.55, 24.73], [-2.27, 0.07, 24.71], [-4.94, 0.17, 27.61], [-2.14, 4.82, 26.77], [-4.38, 3.29, 26.8], [-6.72, 3.08, 6.86], [-8.96, 1.5, 6.94], [-6.72, 6.24, 6.58], [-8.96, 6.32, 8.99], [-6.73, 4.74, 9.01], [-8.96, 3.18, 9.01], [-6.72, 3.17, 11.24], [0.0, 1.58, 11.24], [-6.72, 0.0, 11.24], [0.0, 0.0, 13.48], [-6.72, 4.75, 13.48], [0.0, 3.17, 13.48], [-6.72, 3.17, 15.72], [0.0, 1.58, 15.72], [-6.72, 0.0, 15.72], [0.0, 0.0, 17.96], [-6.72, 4.75, 17.96], [0.0, 3.17, 17.96], [-6.72, 3.17, 20.21], [0.0, 1.58, 20.21], [-6.72, 0.0, 20.21], [-0.01, 0.0, 22.45], [-6.72, 4.75, 22.41], [-0.01, 3.17, 22.44], [-6.72, 3.09, 24.61], [-0.01, 1.58, 24.7], [-6.72, 6.33, 24.63], [-8.88, 0.03, 27.01], [-6.73, 4.56, 26.6], [-0.02, 3.2, 27.02], [-7.91, 1.54, 46.87], [-1.08, 1.39, 47.18], [-8.64, 5.76, 47.14], [-1.9, 2.55, 45.62], [-8.69, 2.65, 45.37], [-7.16, 0.49, 45.34], [-7.69, 1.2, 43.45], [-0.73, 0.88, 43.43], [-8.2, 5.14, 43.6], [-1.65, 2.19, 41.79], [-8.54, 2.43, 41.79], [-7.04, 0.31, 41.79], [-7.65, 1.17, 40.04], [-0.75, 0.93, 40.04], [-8.23, 5.17, 40.04], [-1.65, 2.19, 38.28], [-8.54, 2.43, 38.28], [-7.04, 0.31, 38.28], [-7.65, 1.17, 36.53], [-0.75, 0.93, 36.53], [-8.23, 5.17, 36.53], [-1.65, 2.19, 34.77], [-8.54, 2.43, 34.77], [-7.04, 0.31, 34.77], [-7.62, 1.07, 32.99], [-0.82, 0.95, 32.97], [-8.22, 5.24, 33.06], [-1.7, 2.21, 31.29], [-8.62, 2.32, 31.14], [-7.17, 0.09, 31.03], [-7.54, 1.37, 29.48], [-0.37, 0.29, 29.07], [-6.97, 0.41, 27.81], [-1.93, 5.76, 46.87], [-4.07, 5.62, 47.18], [-2.67, 3.64, 47.14], [-4.89, 0.44, 45.62], [-2.72, 0.54, 45.37], [-1.19, 4.72, 45.34], [-1.71, 5.42, 43.45], [-3.72, 5.11, 43.43], [-2.22, 3.03, 43.6], [-4.64, 0.08, 41.79], [-2.57, 0.32, 41.79], [-1.06, 4.53, 41.79], [-1.67, 5.39, 40.04], [-3.74, 5.15, 40.04], [-2.25, 3.06, 40.04], [-4.64, 0.08, 38.28], [-2.57, 0.32, 38.28], [-1.06, 4.53, 38.28], [-1.67, 5.39, 36.53], [-3.74, 5.15, 36.53], [-2.25, 3.06, 36.53], [-4.64, 0.08, 34.77], [-2.57, 0.32, 34.77], [-1.06, 4.53, 34.77], [-1.58, 5.39, 33.03], [-3.65, 5.25, 32.97], [-2.23, 3.16, 32.97], [-4.65, 0.18, 31.15], [-2.53, 0.33, 30.95], [-0.78, 4.66, 31.14], [-1.91, 5.25, 29.46], [-4.06, 5.36, 29.34], [-2.53, 3.27, 29.79], [-4.92, 3.65, 46.87], [-7.06, 3.5, 47.18], [-5.65, 1.53, 47.14], [-7.87, 4.66, 45.62], [-5.71, 4.76, 45.37], [-4.17, 2.61, 45.34], [-4.7, 3.31, 43.45], [-6.71, 2.99, 43.43], [-5.21, 0.91, 43.6], [-7.63, 4.31, 41.79], [-5.56, 4.54, 41.79], [-4.05, 2.42, 41.79], [-4.66, 3.28, 40.04], [-6.73, 3.04, 40.04], [-5.24, 0.94, 40.04], [-7.63, 4.31, 38.28], [-5.56, 4.54, 38.28], [-4.05, 2.42, 38.28], [-4.66, 3.28, 36.53], [-6.73, 3.04, 36.53], [-5.24, 0.94, 36.53], [-7.63, 4.31, 34.77], [-5.56, 4.54, 34.77], [-4.05, 2.42, 34.77], [-4.61, 3.44, 33.08], [-6.77, 3.05, 32.9], [-5.48, 0.72, 32.96], [-7.61, 4.25, 31.33], [-5.44, 4.55, 31.36], [-4.14, 2.28, 31.47], [-4.71, 3.32, 29.73], [-6.82, 3.34, 29.65], [-5.29, 1.27, 29.5]], "relaxed_positions_A": [[-2.24, 3.08, 6.86], [-4.48, 1.5, 6.94], [-2.24, 6.24, 6.58], [-4.48, 6.32, 8.99], [-2.24, 4.74, 9.01], [-4.48, 3.18, 9.01], [-2.24, 3.17, 11.24], [-4.48, 1.58, 11.24], [-2.24, 0.0, 11.24], [-4.48, 0.0, 13.48], [-2.24, 4.75, 13.48], [-4.48, 3.17, 13.48], [-2.24, 3.17, 15.72], [-4.48, 1.58, 15.72], [-2.24, 0.0, 15.72], [-4.48, 0.0, 17.96], [-2.24, 4.75, 17.96], [-4.48, 3.17, 17.96], [-2.24, 3.17, 20.21], [-4.48, 1.58, 20.21], [-2.24, 0.0, 20.21], [-4.48, -0.01, 22.46], [-2.25, 4.75, 22.44], [-4.48, 3.16, 22.45], [-2.22, 3.15, 24.68], [-4.5, 1.55, 24.68], [-2.29, 0.04, 24.72], [-4.86, 0.17, 27.53], [-2.17, 4.84, 26.85], [-4.4, 3.28, 26.78], [-6.72, 3.08, 6.86], [-8.96, 1.5, 6.94], [-6.72, 6.24, 6.58], [-8.96, 6.32, 8.99], [-6.73, 4.74, 9.01], [-8.96, 3.18, 9.01], [-6.72, 3.17, 11.24], [0.0, 1.58, 11.24], [-6.72, 0.0, 11.24], [0.0, 0.0, 13.48], [-6.72, 4.75, 13.48], [0.0, 3.17, 13.48], [-6.72, 3.17, 15.72], [0.0, 1.58, 15.72], [-6.72, 0.0, 15.72], [0.0, 0.0, 17.96], [-6.72, 4.75, 17.96], [0.0, 3.17, 17.96], [-6.72, 3.17, 20.21], [0.0, 1.58, 20.21], [-6.72, 0.0, 20.21], [-0.01, -0.01, 22.46], [-6.72, 4.75, 22.42], [-0.01, 3.17, 22.44], [-6.75, 3.11, 24.65], [-0.03, 1.56, 24.67], [-6.71, 6.34, 24.63], [-8.92, 0.04, 27.01], [-6.73, 4.61, 26.64], [-0.01, 3.18, 27.02], [-7.9, 1.58, 46.86], [-1.07, 1.44, 47.17], [-8.64, 5.8, 47.13], [-1.89, 2.6, 45.61], [-8.69, 2.7, 45.36], [-7.16, 0.54, 45.33], [-7.68, 1.25, 43.44], [-0.72, 0.93, 43.42], [-8.19, 5.19, 43.59], [-1.65, 2.24, 41.78], [-8.54, 2.48, 41.78], [-7.03, 0.35, 41.78], [-7.64, 1.21, 40.03], [-0.75, 0.98, 40.03], [-8.22, 5.22, 40.03], [-1.65, 2.24, 38.27], [-8.54, 2.48, 38.27], [-7.03, 0.35, 38.27], [-7.64, 1.21, 36.52], [-0.75, 0.98, 36.52], [-8.22, 5.22, 36.52], [-1.65, 2.24, 34.76], [-8.54, 2.48, 34.76], [-7.03, 0.35, 34.76], [-7.6, 1.1, 32.93], [-0.77, 0.95, 33.01], [-8.17, 5.26, 33.06], [-1.66, 2.21, 31.26], [-8.58, 2.35, 31.21], [-7.1, 0.17, 31.03], [-7.53, 1.42, 29.41], [-0.38, 0.35, 29.16], [-6.97, 0.39, 27.85], [-1.93, 5.81, 46.86], [-4.06, 5.66, 47.17], [-2.66, 3.69, 47.13], [-4.88, 0.48, 45.61], [-2.71, 0.58, 45.36], [-1.18, 4.77, 45.33], [-1.71, 5.47, 43.44], [-3.71, 5.15, 43.42], [-2.21, 3.07, 43.59], [-4.63, 0.13, 41.78], [-2.56, 0.36, 41.78], [-1.06, 4.58, 41.78], [-1.66, 5.44, 40.03], [-3.74, 5.2, 40.03], [-2.25, 3.1, 40.03], [-4.63, 0.13, 38.27], [-2.56, 0.36, 38.27], [-1.06, 4.58, 38.27], [-1.66, 5.44, 36.52], [-3.74, 5.2, 36.52], [-2.25, 3.1, 36.52], [-4.63, 0.13, 34.76], [-2.56, 0.36, 34.76], [-1.06, 4.58, 34.76], [-1.57, 5.41, 32.96], [-3.62, 5.23, 33.06], [-2.17, 3.15, 32.94], [-4.69, 0.24, 31.1], [-2.53, 0.34, 31.06], [-0.74, 4.69, 31.14], [-1.92, 5.3, 29.45], [-4.05, 5.39, 29.39], [-2.51, 3.3, 29.82], [-4.92, 3.7, 46.86], [-7.05, 3.55, 47.17], [-5.65, 1.58, 47.13], [-7.87, 4.71, 45.61], [-5.7, 4.81, 45.36], [-4.17, 2.65, 45.33], [-4.69, 3.36, 43.44], [-6.7, 3.04, 43.42], [-5.2, 0.96, 43.59], [-7.62, 4.35, 41.78], [-5.55, 4.59, 41.78], [-4.04, 2.46, 41.78], [-4.65, 3.32, 40.03], [-6.72, 3.09, 40.03], [-5.24, 0.99, 40.03], [-7.62, 4.35, 38.27], [-5.55, 4.59, 38.27], [-4.04, 2.46, 38.27], [-4.65, 3.32, 36.52], [-6.72, 3.09, 36.52], [-5.24, 0.99, 36.52], [-7.62, 4.35, 34.76], [-5.55, 4.59, 34.76], [-4.04, 2.46, 34.76], [-4.63, 3.47, 33.05], [-6.75, 3.07, 32.93], [-5.44, 0.75, 32.97], [-7.58, 4.28, 31.32], [-5.42, 4.6, 31.39], [-4.15, 2.32, 31.45], [-4.68, 3.36, 29.7], [-6.79, 3.36, 29.68], [-5.24, 1.32, 29.44]], "largest_force_eV_per_A": 0.03}, "notes_on_the_results": {"warnings": ["The joined cell has next to no gap in r²SCAN, so the offsets depend on how the states there are filled.", "The interface has rearranged, moving an atom of O in HfO₂ by 2.6 Å. The work includes that, and another search could end elsewhere."]}, "run_times": ["structure search with the learned potential PET-MAD and D3 (159 atoms): 458 s on 16 vCPUs (AMD EPYC).", "r²SCAN+rVV10 potentials and edges of a bulk crystal in our DFT code, 2 runs (3 to 6 atoms): 4 to 5 s each on 16 vCPUs (AMD EPYC).", "HSE06 band edges of a bulk crystal in our DFT code, 2 runs (3 to 6 atoms): 7 to 10 s each on 16 vCPUs (AMD EPYC).", "r²SCAN+rVV10 relaxation of a slab in our DFT code, 3 runs (60 to 159 atoms): 86 to 985 s each on 16 vCPUs (AMD EPYC, Intel Xeon).", "r²SCAN+rVV10 single point of a slab in our DFT code, 3 runs (60 to 159 atoms): 33 to 690 s each on 16 vCPUs (AMD EPYC, Intel Xeon)."]}